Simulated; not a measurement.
{"reaction": "SiHCl3 + HCOOH → SiHCl2OCHO + HCl", "what": "Protolysis in the gas: the HCOO of HCOOH takes the place of Cl on Si, and that leaves with its H.", "about": "One reaction of two uncharged molecules in the gas. The first is a precursor for atomic layer or chemical vapour deposition, a fragment of one or the product of its earlier exchanges, and the other a co-reactant, etchant, by-product or radical that it may meet. Such reactions run where doses overlap, and are only analogues of those on a surface. The reaction was listed by rule, so the same pair may react faster in another way, and its molecules may never have been made. Each is taken as a monomer, though some, such as BH3 and many of Al's, dimerise. Formulas show which atoms are joined, and no multiple bonds.", "method": {"program": "PySCF 2.15.1, in Gaussian basis sets with density fitting. Elements beyond Kr have scalar-relativistic core potentials, and lighter ones no relativity.", "search": "The learned potential OrbMol-v2 searched each molecule's shapes, conformers and spins. It sought the path from random guesses with the bonds half made, and by drawing the free molecules together, and followed each saddle down on both sides. Isomers of one complex are taken to interconvert freely.", "structures": "The lowest few forms of each molecule and the lowest path's saddles were relaxed in ωB97X-D3(BJ), in def2-TZVP with def2-SVP on C and H. So were that path's intermediates, and the reactants' complex and the deepest one where the potential binds them by over 34 kJ/mol, in one whole spin. That functional also gave the harmonic vibrations (by finite differences), the dipoles, the Mayer bond orders and the Hirshfeld charges, whose free atoms are spherical, spin-restricted Hartree–Fock ones.", "energies": "Single points on those structures in def2-TZVPD, with no counterpoise correction. ωB97M-V is the main method, and each molecule has the spin that is lowest in it. Open shells are unrestricted, and so is a singlet saddle, pair's complex or molecule with a partly filled d shell, where ωB97X-D3(BJ) finds that lower. Those states were tested for stability only in that functional, from which the others start. The d⁰ molecules of Cr, Ru and Os were tested too, unless a doubt says otherwise, but are taken as open shells only where all four functionals prefer that by 8 kJ/mol or more, since exact exchange favours it. Other singlet molecules are restricted and untested. r²SCAN has no exact exchange, and usually puts barriers too low. Spin–orbit coupling is left out, but for the levels of free O, OH and halogen atoms, which are from separate first-order PBE0 runs in our DFT code.", "CCSD(T)": "On restricted Hartree–Fock orbitals with a frozen core, in def2-TZVPP, plus MP2's change on going to def2-QZVPP. It isn't extrapolated to a complete basis. Transition metals' outer s and p shells, and the d shells of Ga to Br and In to I, are correlated in these valence bases with no counterpoise correction, which overbinds their saddles and complexes (by up to 26 kJ/mol, or 39%, in a few tests in MP2).", "thermal_terms": "Ideal gases at 1 bar, of rigid rotors with unscaled harmonic vibrations, each in one conformer. The entropy of modes under about 100 cm⁻¹ is damped by Grimme's formula. All the methods share these terms.", "rates": "Transition-state theory from the free reactants over each saddle, with Eckart's tunnelling. That is in series with their meeting, as hard spheres 5 Å across, and with the products' parting, by detailed balance with such a meeting (or for a single product, with its falling apart at kT/h). They're forward rates, in the limit of high pressure, with any complex in a steady state. An error of 10 kJ/mol changes one eightfold at 300 °C. The shared entropies' error can be tenfold too, and isn't in the spread."}, "known_errors": ["Against measurements on small molecules, ωB97M-V missed three of our five marks. Its reaction enthalpies are off by 7 kJ/mol on average (8%) in 27 cases with no transition metal, which passed, and by 20 (24%) in 14 with one, which missed. Its 16 rates of abstraction are off threefold on average, which passed. Its 12 other rates are off twentyfold, and their changes between like cases by 106%, which missed. The worst are its only two of transition metals: Ti(NMe2)4 with NH3 is ten million times too slow, for no known reason, and Fe(CO)4 with H2, which changes spin, 20,000 times too fast. Its 20 activation energies are off by 7 kJ/mol (42%), which missed. In that order CCSD(T), which lacks that Ti case, is off by 6%, 16%, elevenfold, eightfold and 21%. Four more cases have no calculated rate. Nearly all the rates are of silanes and germanes, and none is of Mo, W, Ru, Rh or Ir, nor of an exchange between centres, a silylation, an addition to an oxo or a transfer of O.", "In 47 random cases with a rate, most of them small, a separate search from other random starts gave one over ten times higher in 1 (2%), by 300,000 times, and over ten times lower in 2.", "DFT refines only the potential's lowest saddle for a stage, unless that fails. "], "molecules": {"SiHCl3": {"spin": "singlet", "reacting_bonds": ["Si–Cl 2.03 Å, order 1.22"], "charges_e": ["Si +0.35"], "dipole_D": 0.83, "symmetry_number": 3}, "HCOOH": {"spin": "singlet", "reacting_bonds": ["H–O 0.97 Å, order 0.95"], "dipole_D": 1.52, "symmetry_number": 1}, "SiHCl2OCHO": {"spin": "singlet", "reacting_bonds": ["Si–O 1.67 Å, order 1.04; summed over that group's 2 donor atoms, 1.11"], "charges_e": ["Si +0.41"], "dipole_D": 1.41, "symmetry_number": 1}, "HCl": {"spin": "singlet", "reacting_bonds": ["H–Cl 1.28 Å, order 0.99"], "dipole_D": 1.26, "symmetry_number": 1}}, "reaction_enthalpy_at_298_K_kJ_mol": {"ωB97M-V": 2.3, "PW6B95-D3(BJ)": 5.7, "PBE0-D3(BJ)": 10.2, "r²SCAN-D4": 5.0, "CCSD(T)": -1.3, "range": "11.5 kJ/mol, of values near zero", "signs": "too near zero to tell"}, "of_which_zero_point_kJ_mol": -11.0, "reaction_entropy_at_298_K_J_mol_K": -9.4, "ωB97M-V_reaction_free_energy_at_1_bar_kJ_mol": {"100 °C": 6.1, "200 °C": 7.2, "300 °C": 8.3, "400 °C": 9.3}, "paths": [{"whole_spin": "singlet", "tries": 192, "path": "The lowest found. A lower one may exist.", "stages": [{"saddle_between": "the reactants' complex and the products' complex, by descents in DFT", "imaginary_mode_cm-1": "99i", "enthalpy_over_the_free_reactants_at_298_K_kJ_mol": {"ωB97M-V": 61.3, "PW6B95-D3(BJ)": 62.8, "PBE0-D3(BJ)": 58.0, "r²SCAN-D4": 55.8, "CCSD(T)": 69.9, "range": "14.1 kJ/mol, 23% of their mean size", "signs": "agree"}, "of_which_zero_point_kJ_mol": 4.0, "entropy_at_298_K_J_mol_K": -175.9, "parting": ["Si–Cl 2.27 Å, order 0.81", "H–O 1.02 Å, order 0.80"], "forming": ["Si–O 1.87 Å, order 0.66", "H–Cl 1.91 Å, order 0.23"], "charge_on_the_first_reactants_atoms_e": -0.26, "structure_Å": "Cl 0.00 0.00 0.00; Si 1.23 1.58 0.65; H 1.36 2.13 -0.70; Cl 1.85 3.66 1.32; Cl 2.87 0.61 1.39; O 0.11 1.60 2.15; C 0.33 1.83 3.36; H -0.40 1.46 4.09; O 1.33 2.47 3.85; H 1.83 2.93 3.09"}]}], "rates": {"°C": [100, 200, 300, 400], "log10_rate_constant_cm3_per_molecule_and_s": {"ωB97M-V": [-24.2, -22.2, -20.9, -19.9], "PW6B95-D3(BJ)": [-24.4, -22.4, -21.0, -20.1], "PBE0-D3(BJ)": [-23.7, -21.9, -20.6, -19.7], "r²SCAN-D4": [-23.4, -21.6, -20.4, -19.5], "CCSD(T)": [-25.4, -23.2, -21.7, -20.6], "range": [2.0, 1.6, 1.3, 1.1]}, "ωB97M-V_log10_chance_per_collision": [-14.8, -12.8, -11.6, -10.6], "ωB97M-V_limited_at_300_°C_by": "a saddle", "ωB97M-V_tunnelling_factor_at_the_highest_saddle": [1.0, 1.0, 1.0, 1.0]}, "run_times": ["search over shapes, conformers and spins, with the learned potential OrbMol-v2, 4 runs (2 to 8 atoms): 10 to 34 s each on 4 vCPUs (AMD EPYC).", "ωB97X-D3(BJ) relaxations and vibrations, and single points in four functionals, in PySCF, 2 runs (5 to 8 atoms): 83 to 301 s each on 8 vCPUs (AMD EPYC, Intel Xeon).", "ωB97X-D3(BJ) relaxations and vibrations, and single points in four functionals, in PySCF, 2 runs (2 to 5 atoms): 8 to 63 s each on 4 vCPUs (AMD EPYC).", "search for a reaction's path, with the learned potential OrbMol-v2, 2 runs (10 atoms): 142 to 371 s each on 16 vCPUs (AMD EPYC, Intel Xeon).", "ωB97X-D3(BJ) saddle search and vibrations, and single points in four functionals, in PySCF (10 atoms): 1,261 s on 8 vCPUs (AMD EPYC).", "CCSD(T) in a triple-zeta basis, and MP2 in that and a quadruple-zeta one, in PySCF (10 atoms): 1,267 s on 16 vCPUs (AMD EPYC).", "CCSD(T) in a triple-zeta basis, and MP2 in that and a quadruple-zeta one, in PySCF, 3 runs (2 to 5 atoms): 4 to 143 s each on 4 vCPUs (AMD EPYC).", "CCSD(T) in a triple-zeta basis, and MP2 in that and a quadruple-zeta one, in PySCF (8 atoms): 428 s on 8 vCPUs (AMD EPYC)."]}